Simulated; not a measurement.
{"formula": "La2MnO2Se2", "space_group": "P-4m2", "property": "Bader charges", "method": {"name": "r²SCAN, with Bader's analysis of the density", "program": "our DFT code", "known_error": "In our tests on over 100 crystals, our DFT code's and VASP's mean charges of an element differed by 0.01 e in the median, and by about 0.3 e at most, in perchlorates, where our DFT code's match a calculation with all the electrons."}, "notes": ["A Bader charge is not an oxidation state: in a salt it's usually smaller, and in an alloy it also counts how the atoms share the space.", "Our own script averages the atoms' charges, and gives any maximum of the density on a bond between two like atoms of a non-metal or metalloid to those atoms.", "The remaining notes are on the crystal's structure and ground state.", "r²SCAN can choose the wrong magnetic order, or give one to a crystal that really has none."], "caution": "The crystal's structure or ground state is in some doubt; see the notes after the results.", "structure": {"cell": {"a": 4.052, "c": 9.099}, "sites": [["La", "2g", 0, 0.5, 0.3642], ["Mn", "1a", 0, 0, 0], ["O", "1c", 0.5, 0.5, 0.5], ["O", "1d", 0, 0, 0.5], ["Se", "2g", 0, 0.5, 0.831]], "relaxed_in": "r²SCAN", "starting_structure": "a guess, made by putting other elements into another crystal's structure, and relaxing or resizing it with learned potentials"}, "values": {"mean_charges_e": {"La": 2.05, "Mn": 1.07, "O": -1.34, "Se": -1.24}, "mean_basin_volumes_Å3": {"La": 19.8, "Mn": 15.0, "O": 13.2, "Se": 34.2}}, "ground_state": {"method": "r²SCAN", "program": "our DFT code", "energy_above_hull_meV_per_atom": 0, "magnetic_order": "antiferromagnetic"}, "notes_on_the_results": {"notes": ["The remaining notes are on the crystal's structure and ground state.", "Without a U, the gap in r²SCAN of a compound with moments on an open d shell can be several times too narrow."]}, "run_times": {"this_property": ["Our DFT code, r²SCAN single point with Bader charges (14 atoms, 147 k-points, spin-polarised): 67 s on 4 vCPUs (AMD EPYC)."]}}